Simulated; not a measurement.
{"reaction": "MoO2Br2 + HCOOH → MoO(HCOO)(OH)Br2", "what": "Addition in the gas: the H–HCOO bond of HCOOH adds across Mo=O, with HCOO going to Mo.", "abbreviations": {"HCOO": "formate"}, "about": "One reaction of two uncharged molecules in the gas. The first is a precursor for atomic layer or chemical vapour deposition, a fragment of one or the product of its earlier exchanges, and the other a co-reactant, etchant, by-product or radical that it may meet. Such reactions run where doses overlap, and are only analogues of those on a surface. The reaction was listed by rule, so the same pair may react faster in another way, and its molecules may never have been made. Each is taken as a monomer, though some, such as BH3 and many of Al's, dimerise. Formulas show which atoms are joined, and no multiple bonds.", "method": {"program": "PySCF 2.15.1, in Gaussian basis sets with density fitting. Elements beyond Kr have scalar-relativistic core potentials, and lighter ones no relativity.", "search": "The learned potential OrbMol-v2 searched each molecule's shapes, conformers and spins. It sought the path from random guesses with the bonds half made, and by drawing the free molecules together, and followed each saddle down on both sides. Isomers of one complex are taken to interconvert freely.", "structures": "The lowest few forms of each molecule and the lowest path's saddles were relaxed in ωB97X-D3(BJ), in def2-TZVP with def2-SVP on C and H. So were that path's intermediates, and the reactants' complex and the deepest one where the potential binds them by over 34 kJ/mol, in one whole spin. That functional also gave the harmonic vibrations (by finite differences), the dipoles, the Mayer bond orders and the Hirshfeld charges, whose free atoms are spherical, spin-restricted Hartree–Fock ones.", "energies": "Single points on those structures in def2-TZVPD, with no counterpoise correction. ωB97M-V is the main method, and each molecule has the spin that is lowest in it. Open shells are unrestricted, and so is a singlet saddle, pair's complex or molecule with a partly filled d shell, where ωB97X-D3(BJ) finds that lower. Those states were tested for stability only in that functional, from which the others start. The d⁰ molecules of Cr, Ru and Os were tested too, unless a doubt says otherwise, but are taken as open shells only where all four functionals prefer that by 8 kJ/mol or more, since exact exchange favours it. Other singlet molecules are restricted and untested. r²SCAN has no exact exchange, and usually puts barriers too low. Spin–orbit coupling is left out, but for the levels of free O, OH and halogen atoms, which are from separate first-order PBE0 runs in our DFT code.", "CCSD(T)": "On restricted Hartree–Fock orbitals with a frozen core, in def2-TZVPP, plus MP2's change on going to def2-QZVPP. It isn't extrapolated to a complete basis. Transition metals' outer s and p shells, and the d shells of Ga to Br and In to I, are correlated in these valence bases with no counterpoise correction, which overbinds their saddles and complexes (by up to 26 kJ/mol, or 39%, in a few tests in MP2).", "thermal_terms": "Ideal gases at 1 bar, of rigid rotors with unscaled harmonic vibrations, each in one conformer. The entropy of modes under about 100 cm⁻¹ is damped by Grimme's formula. All the methods share these terms.", "rates": "Transition-state theory from the free reactants over each saddle, with Eckart's tunnelling. That is in series with their meeting, as hard spheres 5 Å across, and with the products' parting, by detailed balance with such a meeting (or for a single product, with its falling apart at kT/h). They're forward rates, in the limit of high pressure, with any complex in a steady state. An error of 10 kJ/mol changes one eightfold at 300 °C. The shared entropies' error can be tenfold too, and isn't in the spread."}, "known_errors": ["Against measurements on small molecules, ωB97M-V missed three of our five marks. Its reaction enthalpies are off by 7 kJ/mol on average (8%) in 27 cases with no transition metal, which passed, and by 20 (24%) in 14 with one, which missed. Its 16 rates of abstraction are off threefold on average, which passed. Its 12 other rates are off twentyfold, and their changes between like cases by 106%, which missed. The worst are its only two of transition metals: Ti(NMe2)4 with NH3 is ten million times too slow, for no known reason, and Fe(CO)4 with H2, which changes spin, 20,000 times too fast. Its 20 activation energies are off by 7 kJ/mol (42%), which missed. In that order CCSD(T), which lacks that Ti case, is off by 6%, 16%, elevenfold, eightfold and 21%. Four more cases have no calculated rate. Nearly all the rates are of silanes and germanes, and none is of Mo, W, Ru, Rh or Ir, nor of an exchange between centres, a silylation, an addition to an oxo or a transfer of O.", "In 47 random cases with a rate, most of them small, a separate search from other random starts gave one over ten times higher in 1 (2%), by 300,000 times, and over ten times lower in 2.", "DFT refines only the potential's lowest saddle for a stage, unless that fails. "], "molecules": {"MoO2Br2": {"spin": "singlet", "charges_e": ["Mo +0.83"], "dipole_D": 1.25, "symmetry_number": 2}, "HCOOH": {"spin": "singlet", "reacting_bonds": ["H–O 0.97 Å, order 0.95"], "dipole_D": 1.52, "symmetry_number": 1}, "MoO(HCOO)(OH)Br2": {"spin": "singlet", "reacting_bonds": ["Mo–O 2.05 Å, order 0.66; summed over that group's 2 donor atoms, 1.00", "H–O 0.97 Å, order 0.91"], "charges_e": ["Mo +0.87"], "dipole_D": 1.93, "symmetry_number": 1}}, "the_parted_bond_in_the_product": "H–O 2.74 Å, order 0.00", "reaction_enthalpy_at_298_K_kJ_mol": {"ωB97M-V": 2.2, "PW6B95-D3(BJ)": 2.7, "PBE0-D3(BJ)": 5.5, "r²SCAN-D4": -7.8, "CCSD(T)": 15.1, "range": "22.9 kJ/mol, of values near zero", "signs": "differ"}, "of_which_zero_point_kJ_mol": 2.3, "reaction_entropy_at_298_K_J_mol_K": -175.0, "ωB97M-V_reaction_free_energy_at_1_bar_kJ_mol": {"100 °C": 67.7, "200 °C": 85.0, "300 °C": 102.1, "400 °C": 118.8}, "paths": [{"whole_spin": "singlet", "tries": 192, "path": "The lowest found. A lower one may exist.", "stages": [{"saddle_between": "the reactants' complex and the product, by descents in DFT", "imaginary_mode_cm-1": "53i", "enthalpy_over_the_free_reactants_at_298_K_kJ_mol": {"ωB97M-V": 14.6, "PW6B95-D3(BJ)": 12.6, "PBE0-D3(BJ)": 8.8, "r²SCAN-D4": -1.5, "CCSD(T)": 26.0, "range": "27.5 kJ/mol, 217% of their mean size", "signs": "too near zero to tell"}, "of_which_zero_point_kJ_mol": 1.5, "entropy_at_298_K_J_mol_K": -182.4, "parting": ["H–O 1.82 Å, order 0.07"], "forming": ["Mo–O 2.01 Å, order 0.64; summed over that group's 2 donor atoms, 0.73", "H–O 0.99 Å, order 0.86"], "charge_on_the_first_reactants_atoms_e": 0.07, "structure_Å": "Mo 0.00 0.00 0.00; Br 0.35 2.31 0.69; Br 2.17 -0.49 0.94; O 0.23 -1.19 -1.37; O -1.03 -0.68 1.07; O -1.26 0.92 -1.26; C -0.97 1.16 -2.52; H -1.76 1.73 -3.04; O 0.05 0.80 -3.07; H 0.47 -0.76 -2.23"}], "lowest_complexes_found": [{"what": "the reactants' complex", "enthalpy_over_the_free_reactants_at_298_K_kJ_mol": {"ωB97M-V": -45.6, "PW6B95-D3(BJ)": -42.8, "PBE0-D3(BJ)": -43.8, "r²SCAN-D4": -47.1, "range": "4.3 kJ/mol, 10% of their mean size", "signs": "agree"}, "entropy_at_298_K_J_mol_K": -165.7, "parting": ["H–O 0.99 Å, order 0.92"], "forming": ["Mo–O 2.46 Å, order 0.23", "H–O 1.79 Å, order 0.06"], "charge_on_the_first_reactants_atoms_e": -0.09}]}], "rates": {"°C": [100, 200, 300, 400], "log10_rate_constant_cm3_per_molecule_and_s": {"ωB97M-V": [-18.0, -17.4, -16.9, -16.6], "PW6B95-D3(BJ)": [-17.7, -17.2, -16.8, -16.4], "PBE0-D3(BJ)": [-17.2, -16.8, -16.5, -16.2], "r²SCAN-D4": [-15.8, -15.6, -15.5, -15.4], "CCSD(T)": [-19.6, -18.6, -18.0, -17.5], "range": [3.8, 3.0, 2.5, 2.1]}, "ωB97M-V_log10_chance_per_collision": [-8.5, -8.0, -7.6, -7.3], "ωB97M-V_limited_at_300_°C_by": "a saddle", "ωB97M-V_tunnelling_factor_at_the_highest_saddle": [1.0, 1.0, 1.0, 1.0]}, "doubts": ["A single product has to lose its energy in collisions, so at a reactor's low pressure the rate can be far lower, or the product may fall apart in another way."], "run_times": ["search over shapes, conformers and spins, with the learned potential OrbMol-v2, 3 runs (5 to 10 atoms): 17 to 35 s each on 4 vCPUs (AMD EPYC).", "ωB97X-D3(BJ) relaxations and vibrations, and single points in four functionals, in PySCF, 2 runs (5 to 10 atoms): 280 to 3,657 s each on 8 vCPUs (AMD EPYC).", "ωB97X-D3(BJ) relaxations and vibrations, and single points in four functionals, in PySCF (5 atoms): 63 s on 4 vCPUs (AMD EPYC).", "search for a reaction's path, with the learned potential OrbMol-v2, 2 runs (10 atoms): 186 to 478 s each on 16 vCPUs (AMD EPYC).", "ωB97X-D3(BJ) saddle search and vibrations, and single points in four functionals, in PySCF (10 atoms): 5,022 s on 8 vCPUs (AMD EPYC).", "ωB97X-D3(BJ) relaxation of a complex, its vibrations, and single points in four functionals, in PySCF (10 atoms): 1,502 s on 8 vCPUs (AMD EPYC).", "CCSD(T) in a triple-zeta basis, and MP2 in that and a quadruple-zeta one, in PySCF, 2 runs (10 atoms): 3,563 to 4,026 s each on 32 vCPUs (AMD EPYC, Intel Xeon).", "CCSD(T) in a triple-zeta basis, and MP2 in that and a quadruple-zeta one, in PySCF (5 atoms): 796 s on 8 vCPUs (AMD EPYC).", "CCSD(T) in a triple-zeta basis, and MP2 in that and a quadruple-zeta one, in PySCF (5 atoms): 26 s on 4 vCPUs (AMD EPYC)."]}